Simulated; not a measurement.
{"formula": "Sr8Y", "space_group": "I4/mmm", "property": "magnetic ground state among collinear orders", "method": {"name": "r²SCAN", "program": "dft", "known_error": "On metals with no moment on V to Ni or in an f shell in our tests, it told rightly whether a magnet has a net moment or is an antiferromagnet in 4 of 7, gave moments to 7 of 18 that have no magnetic order, and made weak magnets' moments several times too large. Its competing phases and elements may have used any of our builds. Put on one zero, their energies agreed within 0.13 meV per atom in nine of ten, but about one magnetic run in fifty ended in another state."}, "notes": ["The moments are spins alone, and a site's is that within a sphere whose radius is about 0.4 of its atom's shortest bond.", "The polarisation is averaged over about 0.1 eV.", "r²SCAN can give a metal moments that are too large, or that the real one lacks, and can choose the wrong order."], "caution": "Some of these results are doubtful; see the notes after them.", "values": {"magnetic_order": "ferromagnetic", "kind_of_order_is_decided_in_this_method": false, "net_moment_μB_per_formula_unit": 0.56, "magnetisation_T": 0.014, "site_moments_μB": {"Y": 0.68}, "spin_polarisation_at_fermi_level_percent": 17, "list_of_orders": [{"order": "spins opposed in none of the Y–Y pairs at 6.25 Å and all at 9.27 Å", "energy_meV_per_magnetic_atom": -8.6}, {"order": "parallel spins", "energy_meV_per_magnetic_atom": 0}, {"order": "spins opposed in none of the Y–Y pairs at 6.25 Å and half at 9.27 Å", "energy_meV_per_magnetic_atom": 81}, {"order": "spins opposed in all of the Y–Y pairs at 6.25 Å and half at 9.27 Å (0.8 μB on Y)", "energy_meV_per_magnetic_atom": 84}]}, "structure": {"cell": {"a": 12.349, "c": 6.245}, "sites": [["Sr", "8h", 0.3408, 0.3408, 0], ["Sr", "8i", 0.3242, 0, 0], ["Y", "2a", 0, 0, 0]], "relaxed_in": "r²SCAN", "starting_structure": "a guess, made by putting other elements into a known structure and scaling its cell"}, "ground_state": {"method": "r²SCAN", "program": "dft", "energy_above_hull_meV_per_atom": 87}, "notes_on_the_results": {"notes": ["By their coarse meshes of k-points, the list's energies can be several meV off.", "The magnetic order is undecided, since the lowest states are too close to rank with confidence. One of them has opposed spins and no net moment, and the values are for another.", "This is the lowest state found from five collinear starts. The list's distances and energies, per Y, are from rougher runs with fewer k-points, on the structure relaxed from parallel spins. With the two compared states relaxed and with the full k-points, the best other state lies 3.5 meV per Y higher. The list leaves out the state without moments, which lies at +247."]}}